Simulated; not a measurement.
{"series": "Ordered monolayers: R = pentafluorophenyl; bare Co(0001); 3.81 molecules per nm²", "what_changes": "the head", "about": "These values are gathered from the members' own records, and the series may have further members that aren't given here. A pair of members is compared in the methods that have both. The methods disagree on it if two put it in opposite orders, each by more than any stated margin, and it's otherwise too close to tell if one is within that margin. Signs are counted likewise. A percentage is null where the mean size is within the margin. Agreement between methods doesn't show that they're right.", "quantities": [{"quantity": "the energy of the equation, per molecule, in eV", "methods_and_checks": ["Plane-wave PAW DFT in VASP 6.6.1, at 0 K with no vibrations. rev-vdW-DF2 relaxed the structures, and r²SCAN+rVV10, optB88-vdW and BEEF-vdW are single points on those. These calculations missed our marks against measured monolayers, as their changes of work function are off by 69 to 87%, mostly too negative, and their energies are unchecked. A second, harder search of 55 random layers found a packing over 0.1 eV lower for 3 of them, by up to 0.3 eV (16%). It moved their changes of work function, which depend strongly on the packing, by about 0.14 eV (12%) on average, and by up to 1.6 eV."], "members": [{"member": "R–COOH → RCOO* + ½ H₂", "rev-vdW-DF2": -1.52, "r²SCAN+rVV10": -1.67, "optB88-vdW": -1.8, "BEEF-vdW": -1.2}, {"member": "R–SH → RS* + ½ H₂", "rev-vdW-DF2": -1.94, "r²SCAN+rVV10": -2.05, "optB88-vdW": -2.05, "BEEF-vdW": -1.52}], "agreement": {"margin": 0.1, "all methods": {"on_each_member's_sign": {"agree": 2, "disagree": 0}, "on_each_pair's_order": {"agree": 1, "disagree": 0}}, "r²SCAN+rVV10 against rev-vdW-DF2": {"on_each_member's_sign": {"agree": 2, "disagree": 0}, "on_each_pair's_order": {"agree": 1, "disagree": 0}, "mean_difference": -0.13, "mean_absolute_difference_as_percent_of_the_mean_size": 7.5, "mean_absolute_difference_in_changes_between_members_as_percent_of_their_mean_size": 9.5}, "optB88-vdW against rev-vdW-DF2": {"on_each_member's_sign": {"agree": 2, "disagree": 0}, "on_each_pair's_order": {"agree": 1, "disagree": 0}, "mean_difference": -0.195, "mean_absolute_difference_as_percent_of_the_mean_size": 11.3, "mean_absolute_difference_in_changes_between_members_as_percent_of_their_mean_size": 40.5}, "BEEF-vdW against rev-vdW-DF2": {"on_each_member's_sign": {"agree": 2, "disagree": 0}, "on_each_pair's_order": {"agree": 1, "disagree": 0}, "mean_difference": 0.37, "mean_absolute_difference_as_percent_of_the_mean_size": 21.4, "mean_absolute_difference_in_changes_between_members_as_percent_of_their_mean_size": 23.8}}}, {"quantity": "the change of work function, in eV", "methods_and_checks": ["Plane-wave PAW DFT in VASP 6.6.1, at 0 K with no vibrations. rev-vdW-DF2 relaxed the structures, and r²SCAN+rVV10, optB88-vdW and BEEF-vdW are single points on those. These calculations missed our marks against measured monolayers, as their changes of work function are off by 69 to 87%, mostly too negative, and their energies are unchecked. A second, harder search of 55 random layers found a packing over 0.1 eV lower for 3 of them, by up to 0.3 eV (16%). It moved their changes of work function, which depend strongly on the packing, by about 0.14 eV (12%) on average, and by up to 1.6 eV."], "members": [{"member": "R–COOH → RCOO* + ½ H₂", "rev-vdW-DF2": 0.15, "r²SCAN+rVV10": 0.07, "optB88-vdW": 0.2, "BEEF-vdW": 0.35}, {"member": "R–SH → RS* + ½ H₂", "rev-vdW-DF2": 0.06, "r²SCAN+rVV10": -0.03, "optB88-vdW": 0.15, "BEEF-vdW": 0.3}], "agreement": {"margin": 0.3, "all methods": {"on_each_member's_sign": {"agree": 0, "disagree": 0, "too_close_to_tell": 2}, "on_each_pair's_order": {"agree": 0, "disagree": 0, "too_close_to_tell": 1}}, "r²SCAN+rVV10 against rev-vdW-DF2": {"on_each_member's_sign": {"agree": 0, "disagree": 0, "too_close_to_tell": 2}, "on_each_pair's_order": {"agree": 0, "disagree": 0, "too_close_to_tell": 1}, "mean_difference": -0.085, "mean_absolute_difference_as_percent_of_the_mean_size": null, "mean_absolute_difference_in_changes_between_members_as_percent_of_their_mean_size": null}, "optB88-vdW against rev-vdW-DF2": {"on_each_member's_sign": {"agree": 0, "disagree": 0, "too_close_to_tell": 2}, "on_each_pair's_order": {"agree": 0, "disagree": 0, "too_close_to_tell": 1}, "mean_difference": 0.07, "mean_absolute_difference_as_percent_of_the_mean_size": null, "mean_absolute_difference_in_changes_between_members_as_percent_of_their_mean_size": null}, "BEEF-vdW against rev-vdW-DF2": {"on_each_member's_sign": {"agree": 0, "disagree": 0, "too_close_to_tell": 2}, "on_each_pair's_order": {"agree": 0, "disagree": 0, "too_close_to_tell": 1}, "mean_difference": 0.22, "mean_absolute_difference_as_percent_of_the_mean_size": null, "mean_absolute_difference_in_changes_between_members_as_percent_of_their_mean_size": null}}}]}